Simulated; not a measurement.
{"series": "Wet etching by HF with HCl, with 3 further water molecules: Si(NH₂)–NHSiH₃, with NH₂ or NHSiH₃ on the centre", "what_changes": "the number of NHSiH₃ groups on the centre", "about": "These values are gathered from the members' own records, and the series may have further members that aren't given here. A pair of members is compared in the methods that have both. The methods disagree on it if two put it in opposite orders, each by more than any stated margin, and it's otherwise too close to tell if one is within that margin. Signs are counted likewise. A percentage is null where the mean size is within the margin. Agreement between methods doesn't show that they're right.", "quantities": [{"quantity": "the free-energy barrier at 25 °C, in kJ/mol, as the largest rise from the separate reactants, their complex or an intermediate", "methods_and_checks": ["Each cluster is a free molecule, whose name gives the bond that breaks after a dash, or as atoms 1 and 2 of its SMILES, and one step's rate isn't a film's etch rate. The functionals' values are def2-TZVPD single points by PySCF 2.15.1, in SMD water unless another continuum is named, on B3LYP-D4's structures, which a learned potential proposed, and with B3LYP-D4's vibrations. Any CCSD(T) is Psi4 1.11's DLPNO, with MP2's correction to the basis limit and ωB97M-V's solvation. The separate reactants are the cluster alone, and the etchant with its waters, each at 1 mol/L but for water, which is pure. Every method's barrier is along the path whose top is the lowest found by ωB97M-V, though it may start from a minimum beside that path, and every method's highest free energy is on that same path, which needn't be the lowest by the other methods. These calculations missed their check against measurements. ωB97M-V's barriers are 13 kJ/mol (17%) off on average for molecules in water, and order 49 of 53 clearly different pairs rightly, but its differences are about as far off as the measured ones are large. Against films' etch rates it's 27 kJ/mol (30%) off for Si, Ge and their compounds, and 44 (54%) too low for metals' oxides. It orders only 24 of 35 clear pairs of films rightly, and wrongly makes nitride faster than silica in dilute HF, and Ge slower than Si in H₂O₂.", "The etchant's parts start together, and the cost of bringing them together from a dilute bath is left out."]}, {"quantity": "the path's highest free energy above the separate reactants at 25 °C, in kJ/mol", "methods_and_checks": ["Each cluster is a free molecule, whose name gives the bond that breaks after a dash, or as atoms 1 and 2 of its SMILES, and one step's rate isn't a film's etch rate. The functionals' values are def2-TZVPD single points by PySCF 2.15.1, in SMD water unless another continuum is named, on B3LYP-D4's structures, which a learned potential proposed, and with B3LYP-D4's vibrations. Any CCSD(T) is Psi4 1.11's DLPNO, with MP2's correction to the basis limit and ωB97M-V's solvation. The separate reactants are the cluster alone, and the etchant with its waters, each at 1 mol/L but for water, which is pure. Every method's barrier is along the path whose top is the lowest found by ωB97M-V, though it may start from a minimum beside that path, and every method's highest free energy is on that same path, which needn't be the lowest by the other methods. These calculations missed their check against measurements. ωB97M-V's barriers are 13 kJ/mol (17%) off on average for molecules in water, and order 49 of 53 clearly different pairs rightly, but its differences are about as far off as the measured ones are large. Against films' etch rates it's 27 kJ/mol (30%) off for Si, Ge and their compounds, and 44 (54%) too low for metals' oxides. It orders only 24 of 35 clear pairs of films rightly, and wrongly makes nitride faster than silica in dilute HF, and Ge slower than Si in H₂O₂.", "The etchant's parts start together, and the cost of bringing them together from a dilute bath is left out."], "members": [{"member": "Si(NH₂)₃–NHSiH₃", "ωB97M-V": -29.2, "PBE0-D3(BJ)": -21.7, "r²SCAN-D4": -23.4, "LC-ωPBE-D3(BJ)": -29.0}, {"member": "Si(NHSiH₃)(NH₂)₂–NHSiH₃", "ωB97M-V": -19.1, "PBE0-D3(BJ)": -12.1, "r²SCAN-D4": -13.4, "LC-ωPBE-D3(BJ)": -17.3}, {"member": "Si(NHSiH₃)₂(NH₂)–NHSiH₃", "ωB97M-V": -15.8, "PBE0-D3(BJ)": -5.2, "r²SCAN-D4": -10.7, "LC-ωPBE-D3(BJ)": -10.1, "ωB97M-V in C-PCM": -15.7}]}]}